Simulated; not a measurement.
{"material": "P2₁2₁2₁ ZnO₂H₂(101) on Pca2₁ HfO₂(100)", "family": "junctions of semiconductors and insulators", "design": {"substrate": "HfO2 Pca2_1", "film": "ZnO2H2", "fit": 1}, "method": "One abrupt interface between two stoichiometric slabs in vacuum, at 0 K, with the film strained to the substrate. Indices are on the axes of each space group's standard setting. Each crystal was relaxed beforehand in r²SCAN+rVV10 in VASP. The learned potential PET-MAD ranked its faces and endings, and with D3 chose the arrangement, and but for magnetic metals and some other magnets set the film's thinning and inner displacements and each slab's far face, which DFT holds as they are. r²SCAN+rVV10 in our DFT code (PAW, 480 eV, dipole correction) relaxed up to 6 Å on each side of the interface, and the same atoms of each slab alone, for up to three pairs of endings. The values are those of the pair with the highest work of separation less the cost of its two cuts, which is the potential's less what the bare slabs gain in DFT. Band edges are those of the unstrained bulk crystals in HSE06, plus any spin–orbit shift from r²SCAN in VASP, lined up by the atoms' potentials in each slab's middle, and followed to the interface along any field there.", "check_against_measurements": {"summary": "The valence offsets were compared with published measurements on 103 pairs, whatever face was measured, and the conduction offsets on 40, many of them derived from measured gaps. They were 0.91 and 0.93 eV off (root mean square). Half of the valence offsets were within 0.38 eV, but 19 missed by over 1 eV, and the worst by 3.9 eV. Sorted afterwards, those with a face that is said to be made neutral by a partly filled plane, or with a warning of a field, did no better than predicting no change, and those with a gap of over 6 eV were about 1.2 eV off. The work and the dipole are unchecked. About a fifth of the library was added after this comparison: most of its magnets, ordered alloys and semimetals, every crystal of over 24 atoms, and those with Pr, Nd or a noble gas.", "properties": {"valence offset": {"bar": "missed, with a mean error in a change of 0.92 eV, against a bar of 0.35 and 1.76 for predicting no change", "least_change_taken_as_resolved": "0.95 eV"}, "conduction offset": {"bar": "missed, with a mean error in a change of 0.70 eV, against a bar of 0.35 and 1.42 for predicting no change", "least_change_taken_as_resolved": "0.95 eV"}}}, "warnings": ["Nothing tests how far the two crystals would react in time, or whether this interface could be grown. Other faces, endings or oxygen contents can give very different values."], "caution": "Some of these results are doubtful; see the notes after them.", "substrate": {"formula": "HfO2", "space_group": "Pca2_1", "lattice_lengths_A": [5.223, 5.015, 5.037], "face": "(100)", "cells_in_the_ending": 1, "outer_planes_before_relaxing": "O, O at 0.5 Å, Hf at 1.1 Å, Hf at 1.4 Å (the cut goes through a plane of O₂, and leaves it partly filled, with O)", "on_the_relaxed_bare_face": "each element's outermost atom lies at a depth of 0.0 Å for O and 0.9 Å for Hf", "hse06_gap_eV": 6.04, "r2scan_rvv10_gap_without_spin_orbit_coupling_eV": 4.95, "spin_orbit_coupling_included": true, "bare_ionisation_energy_eV": 8.8, "bare_electron_affinity_eV": 2.75}, "film": {"formula": "ZnO2H2", "space_group": "P2_12_12_1", "lattice_lengths_A": [4.765, 5.058, 8.44], "face": "(101)", "cells_in_the_ending": 1, "outer_planes_before_relaxing": "OH, H at 0.7 Å, H at 1.1 Å, ZnO₃H at 1.8 Å (the cut goes through a plane of OH₂, and leaves it partly filled, with OH)", "on_the_relaxed_bare_face": "each element's outermost atom lies at a depth of 0.0 Å for H, 0.8 Å for O and 2.1 Å for Zn", "note": "The lattice lengths are the unstrained crystal's, and the bare levels the strained film's.", "hse06_gap_eV": 4.92, "r2scan_rvv10_gap_without_spin_orbit_coupling_eV": 3.35, "spin_orbit_coupling_included": true, "bare_ionisation_energy_eV": 7.83, "bare_electron_affinity_eV": 2.9}, "fit": "1 cell of ZnO₂H₂(101) on 2 of HfO₂(100), with [010] along [001], in 50.5 Å² and 184 atoms; the film is strained by +3.5% and −0.4% in the plane and −0.7% along its normal", "values": {"valence_offset_eV": -0.03, "conduction_offset_eV": -1.15, "work_of_separation_J_per_m2": 1.3, "shortest_distance_across_A": 1.5, "interface_dipole_eV": -1.0, "alignment": "between types I and II, as the two valence edges are nearly level"}, "standard_errors": {}, "definitions": {"valence_offset_eV": "The film's valence edge less the substrate's.", "conduction_offset_eV": "The film's conduction edge less the substrate's.", "work_of_separation_J_per_m2": "The energy to part the interface into two relaxed slabs, with the film still strained.", "shortest_distance_across_A": "The shortest distance between an atom of the substrate and one of the film.", "interface_dipole_eV": "How far joining raises the film's levels against the substrate's, from where a common vacuum level puts them."}, "search": ["the learned potential PET-MAD, with D3's dispersion, relaxed 32 placings, and has a work of separation of 1.17 J/m² for this one", "HfO₂ ends, before relaxing and in one cell of its face, in O, O at 0.5 Å, Hf at 1.1 Å, Hf at 1.4 Å (the cut goes through a plane of O₂, and leaves it partly filled, with O)", "ZnO₂H₂ ends, before relaxing and in one cell of its face, in OH, H at 0.7 Å, H at 1.1 Å, ZnO₃H at 1.8 Å (the cut goes through a plane of OH₂, and leaves it partly filled, with OH)", "ZnO₂H₂ is chiral, and the search may have laid it in either hand"], "other_endings": [], "bonding": "shortest distance across 1.50 Å (H–O, the film's atom first); contacts within 1.17 times their covalent radii and 0.7 Å of both atoms' shortest: Zn–O 4.0 per nm² at 1.96–2.09 Å, O–Hf 7.9 per nm² at 2.21–2.47 Å, H–Hf 2.0 per nm² at 2.38 Å", "structure": {"cell_A": [[0.0, 5.037, 0.0], [-10.029, 0.0, 0.0], [0.0, 0.0, 53.76]], "symbols": "O O Hf Hf O O O O Hf Hf O O O O Hf Hf O O O O Hf Hf O O O O Hf Hf O O O O Hf Hf O O O O Hf Hf O O O O Hf Hf O O O O Hf Hf O O O O Hf Hf O O O O Hf Hf O O O O Hf Hf O O O O Hf Hf O O O O Hf Hf O O H O H H O O Zn H O Zn Zn O H Zn O O H H O H H O H H O O Zn H O Zn Zn O H Zn O O H H O H H O H H O O Zn H O Zn Zn O H Zn O O H H O H H O H H O O Zn H O Zn Zn O H Zn O O H H O H H O H H O O Zn H O Zn Zn O H Zn O O H H O H", "substrate_atoms": 84, "positions_from_the_learned_potential_A": [[-10.01, 3.82, 7.04], [-2.55, 1.13, 7.23], [-3.81, 2.53, 7.98], [-1.22, 4.99, 8.16], [-2.29, 3.43, 8.84], [-4.93, 1.29, 9.09], [-4.91, 3.79, 9.63], [-2.28, 0.84, 9.97], [-1.2, 2.52, 10.57], [-3.84, 5.01, 10.89], [-2.84, 3.27, 11.46], [-0.18, 1.26, 11.88], [-0.19, 3.77, 12.19], [-2.87, 0.69, 12.68], [-3.85, 2.52, 13.2], [-1.17, 0.0, 13.54], [-2.15, 3.21, 14.06], [-4.81, 1.26, 14.59], [-4.81, 3.78, 14.75], [-2.15, 0.69, 15.29], [-1.17, 2.52, 15.81], [-3.85, 0.0, 16.15], [-2.87, 3.21, 16.67], [-0.2, 1.26, 17.2], [-0.2, 3.78, 17.36], [-2.87, 0.69, 17.9], [-3.85, 2.52, 18.42], [-1.17, 0.0, 18.76], [-2.15, 3.21, 19.28], [-4.81, 1.24, 19.79], [-4.83, 3.77, 20.06], [-2.15, 0.7, 20.55], [-1.16, 2.52, 21.03], [-3.81, 4.98, 21.4], [-2.83, 3.19, 21.97], [-9.94, 1.5, 22.2], [-0.23, 3.93, 22.78], [-2.72, 0.69, 23.18], [-3.81, 2.33, 23.67], [-1.33, 4.82, 24.31], [-2.59, 3.31, 24.83], [-4.89, 1.1, 25.04], [-5.0, 3.82, 7.04], [-7.57, 1.13, 7.23], [-8.83, 2.53, 7.98], [-6.24, 4.99, 8.16], [-7.31, 3.43, 8.84], [-9.95, 1.29, 9.09], [-9.92, 3.79, 9.63], [-7.29, 0.84, 9.97], [-6.21, 2.52, 10.57], [-8.85, 5.01, 10.89], [-7.85, 3.27, 11.46], [-5.2, 1.26, 11.88], [-5.21, 3.77, 12.19], [-7.88, 0.69, 12.68], [-8.86, 2.52, 13.2], [-6.18, 0.0, 13.54], [-7.16, 3.21, 14.06], [-9.83, 1.26, 14.59], [-9.83, 3.78, 14.75], [-7.16, 0.69, 15.29], [-6.18, 2.52, 15.81], [-8.86, 0.0, 16.15], [-7.88, 3.21, 16.67], [-5.22, 1.26, 17.2], [-5.22, 3.78, 17.36], [-7.88, 0.69, 17.9], [-8.86, 2.52, 18.42], [-6.18, 0.0, 18.76], [-7.16, 3.21, 19.28], [-9.86, 1.26, 19.73], [-9.82, 3.79, 20.04], [-7.2, 0.76, 20.52], [-6.2, 2.49, 21.06], [-8.86, 0.02, 21.4], [-7.75, 3.37, 22.03], [-5.16, 1.2, 22.36], [-5.12, 3.75, 22.82], [-7.79, 0.82, 23.25], [-8.87, 2.55, 23.71], [-6.24, 4.96, 24.02], [-7.21, 3.41, 24.76], [-0.16, 1.38, 24.74], [-7.24, 1.56, 46.72], [-6.72, 1.76, 45.94], [-4.52, 0.42, 45.61], [-7.29, 3.07, 45.23], [-4.63, 0.13, 44.7], [-7.67, 3.78, 44.62], [-6.69, 0.37, 44.65], [-3.68, 3.7, 44.52], [-2.99, 3.02, 44.34], [-1.47, 3.78, 43.55], [-3.62, 1.35, 43.59], [-1.81, 0.55, 43.14], [-1.07, 1.19, 43.13], [-8.14, 2.9, 43.01], [-7.13, 1.23, 42.88], [-0.12, 2.67, 42.84], [-7.52, 0.54, 42.3], [-5.57, 1.38, 42.2], [-4.62, 1.48, 41.92], [-0.27, 2.74, 41.86], [-2.04, 0.34, 41.42], [-7.83, 4.03, 41.42], [-6.89, 3.91, 41.15], [-4.9, 2.99, 41.05], [-2.25, 0.16, 40.48], [-5.25, 3.68, 40.44], [-4.22, 0.29, 40.41], [-1.29, 3.71, 40.24], [-0.59, 3.02, 40.21], [-8.88, 3.87, 39.79], [-1.13, 1.35, 39.37], [-9.41, 0.52, 38.97], [-8.69, 1.21, 38.96], [-5.8, 2.8, 38.78], [-4.75, 1.16, 38.72], [-7.78, 2.66, 38.71], [-5.14, 0.46, 38.14], [-3.15, 1.34, 38.05], [-2.21, 1.49, 37.76], [-7.99, 2.77, 37.75], [-9.64, 0.28, 37.32], [-5.38, 4.02, 37.29], [-4.44, 3.94, 36.99], [-2.51, 2.98, 36.95], [-9.85, 0.16, 36.35], [-2.84, 3.68, 36.33], [-1.77, 0.27, 36.27], [-8.9, 3.71, 36.12], [-8.2, 3.02, 36.09], [-6.46, 3.87, 35.67], [-8.74, 1.35, 35.25], [-6.98, 0.52, 34.85], [-6.27, 1.21, 34.84], [-3.38, 2.8, 34.66], [-2.33, 1.16, 34.6], [-5.35, 2.66, 34.59], [-2.72, 0.46, 34.02], [-0.72, 1.34, 33.93], [-9.82, 1.49, 33.64], [-5.57, 2.77, 33.63], [-7.22, 0.28, 33.2], [-2.96, 4.02, 33.17], [-2.02, 3.94, 32.87], [-0.09, 2.98, 32.83], [-7.42, 0.16, 32.23], [-0.41, 3.68, 32.21], [-9.37, 0.27, 32.15], [-6.47, 3.71, 32.0], [-5.77, 3.02, 31.97], [-4.03, 3.87, 31.55], [-6.31, 1.35, 31.13], [-4.59, 0.48, 30.7], [-3.88, 1.18, 30.71], [-0.99, 2.82, 30.53], [-9.94, 1.2, 30.5], [-2.95, 2.63, 30.48], [-0.34, 0.53, 29.9], [-8.31, 1.4, 29.77], [-7.37, 1.55, 29.52], [-3.2, 2.65, 29.52], [-4.67, 0.16, 28.94], [-0.73, 4.12, 29.08], [-9.83, 4.02, 28.79], [-7.64, 3.1, 28.83], [-4.96, 5.02, 28.01], [-7.99, 3.81, 28.24], [-6.85, 0.33, 28.06], [-4.16, 3.37, 27.75], [-3.47, 2.67, 27.77], [-1.74, 3.54, 27.43], [-3.92, 1.07, 26.73], [-2.09, 0.23, 26.46], [-1.48, 0.87, 26.91], [-8.56, 2.8, 26.73], [-7.73, 1.02, 26.41], [-0.43, 2.14, 27.12], [-8.56, 0.54, 26.51], [-0.45, 1.91, 26.14], [-9.59, 3.93, 25.33], [-9.02, 4.68, 25.15]], "relaxed_positions_A": [[-10.01, 3.82, 7.04], [-2.55, 1.13, 7.23], [-3.81, 2.53, 7.98], [-1.22, 4.99, 8.16], [-2.29, 3.43, 8.84], [-4.93, 1.29, 9.09], [-4.91, 3.79, 9.63], [-2.28, 0.84, 9.97], [-1.2, 2.52, 10.57], [-3.84, 5.01, 10.89], [-2.84, 3.27, 11.46], [-0.18, 1.26, 11.88], [-0.19, 3.77, 12.19], [-2.87, 0.69, 12.68], [-3.85, 2.52, 13.2], [-1.17, 0.0, 13.54], [-2.15, 3.21, 14.06], [-4.81, 1.26, 14.59], [-4.81, 3.78, 14.75], [-2.15, 0.69, 15.29], [-1.17, 2.52, 15.81], [-3.85, 0.0, 16.15], [-2.87, 3.21, 16.67], [-0.2, 1.26, 17.2], [-0.2, 3.78, 17.36], [-2.87, 0.69, 17.9], [-3.85, 2.52, 18.42], [-1.17, 0.0, 18.76], [-2.15, 3.21, 19.28], [-4.82, 1.26, 19.8], [-4.85, 3.78, 20.08], [-2.16, 0.69, 20.54], [-1.19, 2.53, 21.04], [-3.83, 5.02, 21.43], [-2.88, 3.2, 21.95], [-10.0, 1.44, 22.19], [-0.28, 3.89, 22.7], [-2.75, 0.73, 23.16], [-3.84, 2.38, 23.68], [-1.35, 4.84, 24.25], [-2.54, 3.3, 24.81], [-4.82, 1.13, 25.07], [-5.0, 3.82, 7.04], [-7.57, 1.13, 7.23], [-8.83, 2.53, 7.98], [-6.24, 4.99, 8.16], [-7.31, 3.43, 8.84], [-9.95, 1.29, 9.09], [-9.92, 3.79, 9.63], [-7.29, 0.84, 9.97], [-6.21, 2.52, 10.57], [-8.85, 5.01, 10.89], [-7.85, 3.27, 11.46], [-5.2, 1.26, 11.88], [-5.21, 3.77, 12.19], [-7.88, 0.69, 12.68], [-8.86, 2.52, 13.2], [-6.18, 0.0, 13.54], [-7.16, 3.21, 14.06], [-9.83, 1.26, 14.59], [-9.83, 3.78, 14.75], [-7.16, 0.69, 15.29], [-6.18, 2.52, 15.81], [-8.86, 0.0, 16.15], [-7.88, 3.21, 16.67], [-5.22, 1.26, 17.2], [-5.22, 3.78, 17.36], [-7.88, 0.69, 17.9], [-8.86, 2.52, 18.42], [-6.18, 0.0, 18.76], [-7.16, 3.21, 19.28], [-9.86, 1.25, 19.73], [-9.82, 3.78, 20.02], [-7.19, 0.75, 20.51], [-6.2, 2.5, 21.07], [-8.87, 0.02, 21.36], [-7.8, 3.33, 21.99], [-5.2, 1.25, 22.39], [-5.16, 3.83, 22.92], [-7.82, 0.78, 23.22], [-8.92, 2.54, 23.64], [-6.29, 5.04, 24.16], [-7.22, 3.36, 24.78], [-0.1, 1.34, 24.71], [-7.07, 1.57, 46.61], [-6.55, 1.78, 45.83], [-4.35, 0.43, 45.51], [-7.13, 3.08, 45.12], [-4.46, 0.15, 44.59], [-7.5, 3.8, 44.52], [-6.52, 0.39, 44.55], [-3.51, 3.72, 44.42], [-2.83, 3.03, 44.23], [-1.3, 3.79, 43.45], [-3.45, 1.37, 43.48], [-1.65, 0.57, 43.04], [-0.9, 1.21, 43.03], [-7.98, 2.91, 42.9], [-6.96, 1.25, 42.78], [0.05, 2.69, 42.73], [-7.35, 0.56, 42.2], [-5.4, 1.39, 42.1], [-4.46, 1.49, 41.81], [-0.11, 2.75, 41.75], [-1.87, 0.35, 41.32], [-7.66, 4.05, 41.31], [-6.72, 3.93, 41.04], [-4.73, 3.01, 40.95], [-2.08, 0.17, 40.37], [-5.08, 3.7, 40.34], [-4.05, 0.31, 40.3], [-1.13, 3.72, 40.14], [-0.43, 3.03, 40.11], [-8.72, 3.89, 39.69], [-0.97, 1.37, 39.27], [-9.24, 0.54, 38.87], [-8.53, 1.23, 38.85], [-5.64, 2.81, 38.67], [-4.59, 1.18, 38.62], [-7.61, 2.68, 38.61], [-4.98, 0.47, 38.04], [-2.98, 1.36, 37.94], [-2.05, 1.5, 37.65], [-7.83, 2.79, 37.64], [-9.48, 0.3, 37.21], [-5.22, 4.04, 37.19], [-4.28, 3.96, 36.89], [-2.35, 2.99, 36.84], [-9.68, 0.18, 36.25], [-2.67, 3.7, 36.22], [-1.6, 0.29, 36.16], [-8.73, 3.72, 36.02], [-8.03, 3.03, 35.99], [-6.29, 3.89, 35.57], [-8.57, 1.37, 35.15], [-6.82, 0.54, 34.75], [-6.1, 1.23, 34.73], [-3.21, 2.81, 34.55], [-2.16, 1.18, 34.5], [-5.19, 2.68, 34.49], [-2.55, 0.47, 33.92], [-0.56, 1.36, 33.82], [-9.65, 1.5, 33.53], [-5.4, 2.79, 33.52], [-7.05, 0.3, 33.09], [-2.79, 4.04, 33.07], [-1.85, 3.96, 32.77], [0.08, 2.99, 32.72], [-7.26, 0.18, 32.13], [-0.25, 3.7, 32.1], [-9.21, 0.29, 32.04], [-6.31, 3.72, 31.9], [-5.61, 3.03, 31.87], [-3.87, 3.89, 31.45], [-6.15, 1.37, 31.03], [-4.43, 0.5, 30.59], [-3.73, 1.19, 30.61], [-0.81, 2.83, 30.44], [-9.76, 1.21, 30.39], [-2.78, 2.64, 30.4], [-0.14, 0.54, 29.79], [-8.17, 1.37, 29.67], [-7.22, 1.52, 29.4], [-3.01, 2.64, 29.44], [-4.51, 0.12, 28.88], [-0.53, 4.11, 28.97], [-9.63, 4.0, 28.69], [-7.51, 3.04, 28.73], [-4.79, 4.97, 27.95], [-7.82, 3.75, 28.11], [-6.68, 0.27, 28.0], [-3.9, 3.37, 27.68], [-3.23, 2.65, 27.71], [-1.46, 3.44, 27.32], [-3.76, 1.04, 26.71], [-1.94, 0.19, 26.42], [-1.31, 0.8, 26.86], [-8.24, 2.78, 26.51], [-7.41, 0.86, 26.19], [-0.08, 2.06, 27.1], [-8.26, 0.41, 26.32], [-0.18, 1.79, 26.14], [-9.63, 3.9, 25.23], [-9.15, 4.72, 25.06]], "largest_force_eV_per_A": 0.037}, "notes_on_the_results": {"warnings": ["HfO₂'s bare levels, and so the dipole, are those of its partly filled plane, and may be far from a real surface's. So may the line-up, where the crystals hardly bond.", "ZnO₂H₂'s bare levels, and so the dipole, are those of its partly filled plane, and may be far from a real surface's. So may the line-up, where the crystals hardly bond.", "The joined cell has rearranged, moving an atom of H in ZnO₂H₂ by 2.3 Å, and another search could end elsewhere."]}, "run_times": ["structure search with the learned potential PET-MAD and D3 (184 atoms): 826 s on 16 vCPUs (AMD EPYC).", "r²SCAN+rVV10 potentials and edges of a bulk crystal in our DFT code, 2 runs (12 to 20 atoms): 7 to 10 s each on 16 vCPUs (AMD EPYC, Intel Xeon).", "HSE06 band edges of a bulk crystal in our DFT code, 2 runs (12 to 20 atoms): 11 to 19 s each on 16 vCPUs (AMD EPYC).", "r²SCAN+rVV10 relaxation of a slab in our DFT code, 3 runs (84 to 184 atoms): 131 to 1,148 s each on 16 vCPUs (Intel Xeon).", "r²SCAN+rVV10 single point of a slab in our DFT code, 3 runs (84 to 184 atoms): 22 to 199 s each on 16 vCPUs (AMD EPYC, Intel Xeon)."]}